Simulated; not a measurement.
{"material": "Ibam SiSe₂(010) on Pnma MoO₃(100)", "family": "junctions of semiconductors and insulators", "design": {"substrate": "MoO3", "film": "SiSe2", "fit": 1}, "method": "One abrupt interface between two stoichiometric slabs in vacuum, at 0 K, with the film strained to the substrate. Indices are on the axes of each space group's standard setting. Each crystal was relaxed beforehand in r²SCAN+rVV10 in VASP. The learned potential PET-MAD ranked its faces and endings, and with D3 chose the arrangement, and but for magnetic metals and some other magnets set the film's thinning and inner displacements and each slab's far face, which DFT holds as they are. r²SCAN+rVV10 in our DFT code (PAW, 480 eV, dipole correction) relaxed up to 6 Å on each side of the interface, and the same atoms of each slab alone, for up to three pairs of endings. The values are those of the pair with the highest work of separation less the cost of its two cuts, which is the potential's less what the bare slabs gain in DFT. Band edges are those of the unstrained bulk crystals in HSE06, plus any spin–orbit shift from r²SCAN in VASP, lined up by the atoms' potentials in each slab's middle, and followed to the interface along any field there.", "check_against_measurements": {"summary": "The valence offsets were compared with published measurements on 103 pairs, whatever face was measured, and the conduction offsets on 40, many of them derived from measured gaps. They were 0.91 and 0.93 eV off (root mean square). Half of the valence offsets were within 0.38 eV, but 19 missed by over 1 eV, and the worst by 3.9 eV. Sorted afterwards, those with a face that is said to be made neutral by a partly filled plane, or with a warning of a field, did no better than predicting no change, and those with a gap of over 6 eV were about 1.2 eV off. The work and the dipole are unchecked. About a fifth of the library was added after this comparison: most of its magnets, ordered alloys and semimetals, every crystal of over 24 atoms, and those with Pr, Nd or a noble gas.", "properties": {"valence offset": {"bar": "missed, with a mean error in a change of 0.92 eV, against a bar of 0.35 and 1.76 for predicting no change", "least_change_taken_as_resolved": "0.95 eV"}, "conduction offset": {"bar": "missed, with a mean error in a change of 0.70 eV, against a bar of 0.35 and 1.42 for predicting no change", "least_change_taken_as_resolved": "0.95 eV"}}}, "known_limit": "Our DFT code often warns that a k-mesh, which is shifted off Γ, lacks the crystal's symmetry. For 107 bulk crystals with that warning, the HSE06 gaps were within 0.1 eV of VASP's. Its effect on the slabs is untested.", "warnings": ["Nothing tests how far the two crystals would react in time, or whether this interface could be grown. Other faces, endings or oxygen contents can give very different values."], "substrate": {"formula": "MoO3", "space_group": "Pnma", "lattice_lengths_A": [13.616, 3.687, 3.901], "face": "(100)", "cells_in_the_ending": 1, "outer_planes_before_relaxing": "O, MoO at 1.8 Å, O at 2.2 Å", "on_the_relaxed_bare_face": "each element's outermost atom lies at a depth of 0.0 Å for O and 1.7 Å for Mo", "hse06_gap_eV": 3.2, "r2scan_rvv10_gap_without_spin_orbit_coupling_eV": 2.25, "spin_orbit_coupling_included": true, "bare_ionisation_energy_eV": 9.53, "bare_electron_affinity_eV": 6.33}, "film": {"formula": "SiSe2", "space_group": "Ibam", "lattice_lengths_A": [6.008, 9.642, 5.851], "face": "(010)", "cells_in_the_ending": 1, "outer_planes_before_relaxing": "Se₂, Si₂ at 1.2 Å, Se₂ at 2.4 Å", "on_the_relaxed_bare_face": "each element's outermost atom lies at a depth of 0.0 Å for Se and 1.2 Å for Si", "note": "The lattice lengths are the unstrained crystal's, and the bare levels the strained film's.", "hse06_gap_eV": 2.66, "r2scan_rvv10_gap_without_spin_orbit_coupling_eV": 2.04, "spin_orbit_coupling_included": true, "bare_ionisation_energy_eV": 6.22, "bare_electron_affinity_eV": 3.56}, "fit": "2 cells of SiSe₂(010) on 5 of MoO₃(100), with [10-1] along [02-1], in 71.9 Å² and 168 atoms; the film is strained by +3.1% and −0.8% in the plane and −1.6% along its normal", "values": {"valence_offset_eV": 2.56, "conduction_offset_eV": 2.02, "work_of_separation_J_per_m2": 0.14, "shortest_distance_across_A": 3.14, "interface_dipole_eV": -0.75, "alignment": "staggered (type II), with the lower conduction edge in MoO₃ and the higher valence edge in SiSe₂"}, "standard_errors": {}, "definitions": {"valence_offset_eV": "The film's valence edge less the substrate's.", "conduction_offset_eV": "The film's conduction edge less the substrate's.", "work_of_separation_J_per_m2": "The energy to part the interface into two relaxed slabs, with the film still strained.", "shortest_distance_across_A": "The shortest distance between an atom of the substrate and one of the film.", "interface_dipole_eV": "How far joining raises the film's levels against the substrate's, from where a common vacuum level puts them."}, "search": ["the learned potential PET-MAD, with D3's dispersion, relaxed 32 placings, and has a work of separation of 0.24 J/m² for this one", "MoO₃ ends, before relaxing and in one cell of its face, in O, MoO at 1.8 Å, O at 2.2 Å", "SiSe₂ ends, before relaxing and in one cell of its face, in Se₂, Si₂ at 1.2 Å, Se₂ at 2.4 Å"], "other_endings": [], "bonding": "shortest distance across 3.14 Å (Se–O, the film's atom first); contacts within 1.17 times their covalent radii and 0.7 Å of both atoms' shortest: none", "structure": {"cell_A": [[-7.374, 3.901, 0.0], [-3.687, -7.803, 0.0], [0.0, 0.0, 53.76]], "symbols": "O Mo O O O O Mo O O Mo O O O O Mo O O Mo O O O O Mo O O Mo O O O O Mo O O Mo O O O O Mo O O Mo O O O O Mo O O Mo O O O O Mo O O Mo O O O O Mo O O Mo O O O O Mo O O Mo O O O O Mo O O Mo O O O O Mo O O Mo O O O O Mo O O Mo O O O O Mo O O Mo O O O O Mo O O Mo O O O O Mo O Se Se Si Si Se Se Se Se Si Si Se Se Se Se Si Si Se Se Se Se Si Si Se Se Se Se Si Si Se Se Se Se Si Si Se Se Se Se Si Si Se Se Se Se Si Si Se Se", "substrate_atoms": 120, "positions_from_the_learned_potential_A": [[-6.45, -3.79, 7.2], [-6.45, -3.62, 8.85], [-6.46, -1.89, 9.07], [-4.61, -3.92, 9.4], [-6.46, 0.0, 11.23], [-4.61, -2.02, 11.53], [-4.61, -0.29, 11.76], [-4.61, -0.13, 13.42], [-6.45, -2.08, 14.02], [-6.45, -2.25, 15.69], [-6.45, -0.08, 15.91], [-4.61, -1.95, 16.22], [-6.45, -1.95, 18.04], [-4.61, -3.82, 18.34], [-4.61, -1.65, 18.57], [-4.61, -1.82, 20.23], [-6.45, -3.77, 20.83], [-6.45, -3.63, 22.49], [-6.45, -1.9, 22.75], [-4.61, -3.93, 23.04], [-6.46, -0.02, 24.98], [-4.61, -2.03, 25.25], [-4.61, -0.31, 25.49], [-4.61, -0.14, 27.16], [-6.45, 0.11, 7.2], [-6.45, 0.28, 8.85], [-6.46, 2.02, 9.07], [-4.61, -0.02, 9.4], [-10.14, -3.9, 11.23], [-4.61, 1.88, 11.53], [-8.3, -4.19, 11.76], [-8.3, -4.04, 13.42], [-6.45, 1.82, 14.02], [-6.45, 1.65, 15.69], [-10.14, -3.98, 15.91], [-4.61, 1.95, 16.22], [-6.45, 1.95, 18.04], [-4.61, 0.08, 18.34], [-4.61, 2.25, 18.57], [-4.61, 2.08, 20.23], [-6.45, 0.13, 20.83], [-6.46, 0.27, 22.49], [-6.46, 2.0, 22.75], [-4.61, -0.03, 23.03], [-10.14, -3.92, 24.98], [-4.61, 1.85, 25.22], [-8.3, -4.23, 25.49], [-8.3, -4.14, 27.16], [-2.77, -3.79, 7.2], [-2.77, -3.62, 8.85], [-2.77, -1.89, 9.07], [-8.3, -0.02, 9.4], [-2.77, 0.0, 11.23], [-8.3, 1.88, 11.53], [-0.92, -0.29, 11.76], [-0.92, -0.13, 13.42], [-2.77, -2.08, 14.02], [-2.77, -2.25, 15.69], [-2.77, -0.08, 15.91], [-8.3, 1.95, 16.22], [-2.77, -1.95, 18.04], [-8.3, 0.08, 18.34], [-0.92, -1.65, 18.57], [-0.92, -1.82, 20.23], [-2.77, -3.77, 20.83], [-2.76, -3.63, 22.49], [-2.76, -1.9, 22.75], [-8.3, -0.03, 23.05], [-2.76, -0.02, 24.98], [-8.3, 1.86, 25.26], [-0.92, -0.32, 25.5], [-0.91, -0.18, 27.17], [-2.77, 0.11, 7.2], [-2.77, 0.28, 8.85], [-6.46, -5.79, 9.07], [-0.93, -0.02, 9.4], [-6.46, -3.9, 11.23], [-4.61, -5.92, 11.53], [-4.61, -4.19, 11.76], [-4.61, -4.04, 13.42], [-6.45, -5.99, 14.02], [-6.45, -6.15, 15.69], [-6.45, -3.98, 15.91], [-4.61, -5.85, 16.22], [-6.45, -5.85, 18.04], [-0.92, 0.08, 18.34], [-4.61, -5.55, 18.57], [-4.61, -5.72, 20.23], [-2.77, 0.13, 20.83], [-2.77, 0.27, 22.49], [-6.45, -5.81, 22.75], [-0.92, -0.02, 23.05], [-6.46, -3.92, 24.98], [-4.61, -5.94, 25.32], [-4.61, -4.2, 25.5], [-4.61, -3.98, 27.16], [-10.14, -3.79, 7.2], [-10.14, -3.62, 8.85], [-2.77, -5.79, 9.07], [-8.3, -3.92, 9.4], [-2.77, -3.9, 11.23], [-8.3, -2.02, 11.53], [-8.3, -0.29, 11.76], [-8.3, -0.13, 13.42], [-10.14, -2.08, 14.02], [-10.14, -2.25, 15.69], [-2.77, -3.98, 15.91], [-8.3, -1.95, 16.22], [-2.77, -5.85, 18.04], [-8.3, -3.82, 18.34], [-8.3, -1.65, 18.57], [-8.3, -1.82, 20.23], [-10.14, -3.77, 20.83], [-10.14, -3.63, 22.49], [-2.77, -5.81, 22.75], [-8.3, -3.92, 23.04], [-2.77, -3.93, 24.98], [-8.3, -2.05, 25.31], [-8.3, -0.31, 25.51], [-8.31, -0.13, 27.17], [-5.49, -2.38, 46.56], [-1.9, -3.78, 46.56], [-8.3, 1.79, 45.34], [-3.69, -3.08, 45.34], [-4.65, -4.78, 44.15], [-2.73, -1.4, 44.14], [-9.18, -0.41, 41.75], [-5.57, -1.87, 41.75], [-10.14, -2.11, 40.57], [-7.37, -1.14, 40.55], [-2.81, -0.89, 39.37], [-4.57, -5.28, 39.38], [-5.49, -2.36, 37.0], [-1.89, -3.82, 37.0], [-8.3, 1.79, 35.83], [-3.69, -3.09, 35.8], [-4.65, -4.8, 34.63], [-2.72, -1.38, 34.63], [-9.19, -0.4, 32.28], [-5.57, -1.84, 32.25], [-10.14, -2.11, 31.09], [-7.39, -1.11, 31.06], [-2.81, -0.86, 29.85], [-4.57, -5.32, 29.89], [-7.34, 3.47, 46.56], [-7.43, -5.73, 46.56], [-6.46, -4.06, 45.34], [-5.54, 2.77, 45.34], [-6.49, 1.07, 44.15], [-8.26, -3.35, 44.14], [-3.65, 1.54, 41.75], [-3.73, -7.72, 41.75], [-4.61, -0.16, 40.57], [-1.84, 0.81, 40.55], [-8.34, -2.84, 39.37], [-6.41, 0.57, 39.38], [-7.33, 3.49, 37.0], [-7.42, -5.77, 37.0], [-6.45, -4.06, 35.83], [-5.53, 2.76, 35.8], [-6.49, 1.06, 34.63], [-8.25, -3.33, 34.63], [-3.65, 1.52, 32.25], [-3.71, -7.72, 32.27], [-4.61, -0.16, 31.04], [-1.84, 0.79, 31.06], [-8.34, -2.8, 29.89], [-6.42, 0.54, 29.84]], "relaxed_positions_A": [[-6.45, -3.79, 7.2], [-6.45, -3.62, 8.85], [-6.46, -1.89, 9.07], [-4.61, -3.92, 9.4], [-6.46, 0.0, 11.23], [-4.61, -2.02, 11.53], [-4.61, -0.29, 11.76], [-4.61, -0.13, 13.42], [-6.45, -2.08, 14.02], [-6.45, -2.25, 15.69], [-6.45, -0.08, 15.91], [-4.61, -1.95, 16.22], [-6.45, -1.95, 18.04], [-4.61, -3.82, 18.34], [-4.61, -1.65, 18.57], [-4.61, -1.82, 20.23], [-6.45, -3.77, 20.83], [-6.45, -3.61, 22.49], [-6.45, -1.88, 22.72], [-4.61, -3.9, 23.03], [-6.46, -0.01, 24.85], [-4.61, -2.02, 25.14], [-4.61, -0.29, 25.37], [-4.61, -0.13, 27.03], [-6.45, 0.11, 7.2], [-6.45, 0.28, 8.85], [-6.46, 2.02, 9.07], [-4.61, -0.02, 9.4], [-10.14, -3.9, 11.23], [-4.61, 1.88, 11.53], [-8.3, -4.19, 11.76], [-8.3, -4.04, 13.42], [-6.45, 1.82, 14.02], [-6.45, 1.65, 15.69], [-10.14, -3.98, 15.91], [-4.61, 1.95, 16.22], [-6.45, 1.95, 18.04], [-4.61, 0.08, 18.34], [-4.61, 2.25, 18.57], [-4.61, 2.08, 20.23], [-6.45, 0.13, 20.83], [-6.45, 0.3, 22.49], [-6.46, 2.03, 22.72], [-4.61, -0.0, 23.02], [-10.14, -3.9, 24.85], [-4.61, 1.86, 25.11], [-8.3, -4.21, 25.37], [-8.29, -4.11, 27.04], [-2.77, -3.79, 7.2], [-2.77, -3.62, 8.85], [-2.77, -1.89, 9.07], [-8.3, -0.02, 9.4], [-2.77, 0.0, 11.23], [-8.3, 1.88, 11.53], [-0.92, -0.29, 11.76], [-0.92, -0.13, 13.42], [-2.77, -2.08, 14.02], [-2.77, -2.25, 15.69], [-2.77, -0.08, 15.91], [-8.3, 1.95, 16.22], [-2.77, -1.95, 18.04], [-8.3, 0.08, 18.34], [-0.92, -1.65, 18.57], [-0.92, -1.82, 20.23], [-2.77, -3.77, 20.83], [-2.76, -3.61, 22.49], [-2.76, -1.88, 22.72], [-8.3, -0.01, 23.02], [-2.76, 0.0, 24.86], [-8.3, 1.87, 25.15], [-0.92, -0.3, 25.39], [-0.9, -0.17, 27.06], [-2.77, 0.11, 7.2], [-2.77, 0.28, 8.85], [-6.46, -5.79, 9.07], [-0.93, -0.02, 9.4], [-6.46, -3.9, 11.23], [-4.61, -5.92, 11.53], [-4.61, -4.19, 11.76], [-4.61, -4.04, 13.42], [-6.45, -5.99, 14.02], [-6.45, -6.15, 15.69], [-6.45, -3.98, 15.91], [-4.61, -5.85, 16.22], [-6.45, -5.85, 18.04], [-0.92, 0.08, 18.34], [-4.61, -5.55, 18.57], [-4.61, -5.72, 20.23], [-2.77, 0.13, 20.83], [-2.76, 0.3, 22.49], [-6.45, -5.78, 22.72], [-0.92, 0.01, 23.02], [-6.46, -3.91, 24.84], [-4.61, -5.93, 25.21], [-4.61, -4.19, 25.37], [-4.61, -3.96, 27.03], [-10.14, -3.79, 7.2], [-10.14, -3.62, 8.85], [-2.77, -5.79, 9.07], [-8.3, -3.92, 9.4], [-2.77, -3.9, 11.23], [-8.3, -2.02, 11.53], [-8.3, -0.29, 11.76], [-8.3, -0.13, 13.42], [-10.14, -2.08, 14.02], [-10.14, -2.25, 15.69], [-2.77, -3.98, 15.91], [-8.3, -1.95, 16.22], [-2.77, -5.85, 18.04], [-8.3, -3.82, 18.34], [-8.3, -1.65, 18.57], [-8.3, -1.82, 20.23], [-10.14, -3.77, 20.83], [-10.14, -3.6, 22.49], [-2.77, -5.78, 22.72], [-8.3, -3.9, 23.02], [-2.76, -3.91, 24.84], [-8.3, -2.04, 25.2], [-8.3, -0.3, 25.39], [-8.32, -0.11, 27.05], [-5.5, -2.38, 46.56], [-1.9, -3.77, 46.57], [-8.3, 1.8, 45.35], [-3.7, -3.07, 45.35], [-4.65, -4.77, 44.16], [-2.74, -1.39, 44.15], [-9.18, -0.4, 41.76], [-5.58, -1.86, 41.75], [-10.14, -2.1, 40.58], [-7.38, -1.13, 40.56], [-2.81, -0.88, 39.38], [-4.57, -5.27, 39.38], [-5.49, -2.35, 37.01], [-1.89, -3.81, 37.01], [-8.3, 1.8, 35.84], [-3.69, -3.08, 35.81], [-4.65, -4.79, 34.64], [-2.73, -1.37, 34.64], [-9.2, -0.38, 32.29], [-5.57, -1.85, 32.28], [-10.14, -2.1, 31.1], [-7.38, -1.11, 31.1], [-2.81, -0.86, 29.87], [-4.57, -5.33, 29.88], [-7.34, 3.48, 46.56], [-7.43, -5.72, 46.57], [-6.46, -4.05, 45.35], [-5.54, 2.78, 45.35], [-6.5, 1.08, 44.16], [-8.27, -3.34, 44.15], [-3.65, 1.55, 41.76], [-3.73, -7.71, 41.75], [-4.61, -0.15, 40.58], [-1.85, 0.82, 40.56], [-8.34, -2.83, 39.38], [-6.41, 0.58, 39.38], [-7.34, 3.5, 37.01], [-7.42, -5.76, 37.01], [-6.46, -4.05, 35.84], [-5.54, 2.77, 35.81], [-6.5, 1.07, 34.64], [-8.26, -3.32, 34.64], [-3.65, 1.54, 32.28], [-3.72, -7.72, 32.28], [-4.61, -0.15, 31.08], [-1.84, 0.81, 31.09], [-8.34, -2.77, 29.88], [-6.41, 0.55, 29.87]], "largest_force_eV_per_A": 0.075}, "run_times": ["structure search with the learned potential PET-MAD and D3 (168 atoms): 504 s on 16 vCPUs (AMD EPYC).", "r²SCAN+rVV10 potentials and edges of a bulk crystal in our DFT code, 2 runs (6 to 16 atoms): 6 s each on 16 vCPUs (AMD EPYC).", "HSE06 band edges of a bulk crystal in our DFT code, 2 runs (6 to 16 atoms): 11 to 13 s each on 16 vCPUs (AMD EPYC, Intel Xeon).", "r²SCAN+rVV10 relaxation of a slab in our DFT code, 3 runs (48 to 168 atoms): 44 to 583 s each on 16 vCPUs (AMD EPYC).", "r²SCAN+rVV10 single point of a slab in our DFT code, 3 runs (48 to 168 atoms): 36 to 569 s each on 16 vCPUs (AMD EPYC, Intel Xeon)."]}